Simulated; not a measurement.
{"formula": "Ag5Si2Te7", "space_group": "C2", "property": "Bader charges", "method": {"name": "r²SCAN+rVV10, with Bader's analysis of the density", "program": "our DFT code", "known_error": "In our tests on over 100 crystals, our DFT code's and VASP's mean charges of an element differed by 0.01 e in the median, and by about 0.3 e at most, in perchlorates, where our DFT code's match a calculation with all the electrons."}, "notes": ["A Bader charge is not an oxidation state: in a salt it's usually smaller, and in an alloy it also counts how the atoms share the space.", "Our own script averages the atoms' charges, and gives any maximum of the density on a bond between two like atoms of a non-metal or metalloid to those atoms.", "Electrons between the atoms, as in an electride, count as an atom's unless the density has a maximum there.", "The values leave out spin–orbit coupling."], "caution": "The crystal's structure or ground state is in some doubt; see the notes after the results.", "structure": {"cell": {"a": 13.633, "b": 6.447, "c": 9.642, "beta": 99.91}, "sites": [["Ag", "2a", 0, 0, 0], ["Ag", "4c", 0.1388, 0.0268, 0.4435], ["Ag", "4c", 0.2072, 0.514, 0.1411], ["Si", "4c", 0.0739, 0.5014, 0.7144], ["Te", "2b", 0, 0.734, 0.5], ["Te", "4c", 0.0608, 0.2747, 0.2201], ["Te", "4c", 0.1413, 0.7517, 0.9075], ["Te", "4c", 0.2162, 0.2948, 0.6525]], "relaxed_in": "r²SCAN+rVV10", "starting_structure": "a guess, made by putting other elements into a known structure and scaling its cell"}, "values": {"mean_charges_e": {"Ag": 0.14, "Si": 0.85, "Te": -0.35}, "mean_basin_volumes_Å3": {"Ag": 24.7, "Si": 16.9, "Te": 37.2}}, "ground_state": {"method": "r²SCAN+rVV10", "program": "our DFT code", "energy_above_hull_meV_per_atom": 19, "magnetic_order": "none"}, "notes_on_the_results": {"notes": ["The remaining notes are on the crystal's structure and ground state.", "The crystal's relaxation moved far from the starting structure."]}, "run_times": {"this_property": ["Our DFT code, r²SCAN+rVV10 single point with Bader charges (14 atoms, 200 k-points): 81 s on 16 vCPUs (Intel Xeon)."]}}